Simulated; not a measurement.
{"property": "wetting of a surface by a metal: the energies of its first pseudomorphic layers", "metal": "Nb", "substrate": "Pd(100)", "series": ["Whole layers on Pd(100), by the metal", "Whole layers of Nb, by the substrate"], "slab": "The slab was cut from the bulk crystal, and its lowest 2 atoms are held. Its cell has 9 atoms.", "method": "Plane-wave PAW DFT, with a dipole correction, a 17×17 k-mesh and 0.15 eV of Gaussian smearing, from which the energies are extrapolated to none. r²SCAN+rVV10 (cutoff 450 eV) chose the structures. PBEsol (420 eV), rev-vdW-DF2 (420 eV) and RPBE (420 eV) relaxed those again wherever they give a value, with no wider search. Each of these has its own lattice constant. In the DFT code each final energy had a search for lower electronic states with collinear spins, which doesn't try every magnetic order. There is no spin–orbit, zero-point or thermal term, and no vibrations were calculated. The free atom is in each method's lowest state, which needn't be the real atom's.", "search": "Each layer has one atom in the face's smallest cell. It was relaxed from each deep hollow of the best stack so far. The stacks of two and three were also built whole on the clean slab, with each layer in either of its two deepest places, and relaxed. Each method then relaxed the best again from a shifted start with no symmetry, while the other places may be saddles. The buried layer began as the first, with its atom and the substrate's top one swapped. The face's smallest cell allows nothing with a longer period, such as a slightly denser or looser layer, a dislocation, a ripple, or an alloy or antiferromagnetic order within a layer, any of which could lie lower. The clean face is unreconstructed too, which favours wetting where the real one reconstructs.", "definitions": "A layer's energy is the best stack's with it less the best without it, for each atom, over the unstrained bulk metal. If the first is negative, a whole layer is lower than large islands on this bare surface, so the metal wets it in equilibrium. If it's positive, this pseudomorphic layer alone doesn't wet.", "known_errors": "This method missed our own mark against measurements. In r²SCAN+rVV10 the first layer's sign gave the observed growth in 29 of 35 pairs, and wrongly said 'wets' in 1 and 'does not wet' in 5, while guessing that metals alone are wetted gets 29. Most of the latter misses are cobalt's. Real growth needn't be in equilibrium, and no nitride or carbide was among those pairs. On twelve of their own faces, metals' layers, which should be zero, were within 0.04 eV of it (about 1% of their cohesive energies). The smallest cell can hold a layer that isn't stable. ", "doubts": ["Some of these results are doubtful; see the notes after them."], "layers'_energies_over_the_bulk_metal_eV": {"layer 1": {"r²SCAN+rVV10": 0.07, "PBEsol": 0.03, "rev-vdW-DF2": 0.08, "RPBE": 0.21}, "layer 2": {"r²SCAN+rVV10": -0.36, "PBEsol": -0.33, "rev-vdW-DF2": -0.34, "RPBE": -0.34}, "layer 3": {"r²SCAN+rVV10": 0.28, "PBEsol": 0.3, "rev-vdW-DF2": 0.29, "RPBE": 0.28}}, "agreement_on_the_sign": {"layer 1": "too close to tell, as a value is within 0.04 eV of zero", "layer 2": "all 4 methods agree", "layer 3": "all 4 methods agree"}, "first_layer's_change_of_the_surface_energy_J_per_m2": {"r²SCAN+rVV10": 0.16, "PBEsol": 0.07, "rev-vdW-DF2": 0.16, "RPBE": 0.43}, "first_layer's_binding_against_free_atoms_eV": {"r²SCAN+rVV10": 6.69, "PBEsol": 7.67, "rev-vdW-DF2": 7.27, "RPBE": 6.17}, "first_layer_buried_under_the_substrate's_top_layer_over_lying_on_it_eV": {"r²SCAN+rVV10": -1.23, "PBEsol": -1.26, "rev-vdW-DF2": -1.29, "RPBE": -1.36}, "free_atom's_unpaired_electrons": {"r²SCAN+rVV10": 5.0, "PBEsol": 5.0, "rev-vdW-DF2": 5.0, "RPBE": 5.0}, "bulk_metal_cohesive_energy_eV": {"r²SCAN+rVV10": 6.76, "PBEsol": 7.7, "rev-vdW-DF2": 7.34, "RPBE": 6.39}, "in_r²SCAN+rVV10": {"surface_cell_ang": [[2.751, 0.0], [0.0, 2.751]], "bulk_metal": "bcc, with a = 3.294 Å", "principal_strains_of_the_layers_percent": {"against its own bcc (100)": [-16.5, -16.5], "against fcc (100) at the same volume per atom": [-6.3, -6.3]}, "clean_slab": {"work_function_eV": 5.13}, "with 1 layer": {"neighbours_beneath_from_the_first_layer_up": ["4 Pd at 2.78 Å, and straight above Pd at a depth of 3.98 Å"], "bader_charges_from_the_first_layer_up_e": [0.48], "Hirshfeld_moments_from_the_first_layer_up_muB": [-0.15], "top_layer's_d_band_centre_within_-10_to_8_eV_of_the_Fermi_level_eV": 0.6, "work_function_eV": 4.84, "atoms_ang": ["Pd 0.000 0.000 2.000", "Pd 1.376 1.376 3.945", "Pd 0.000 0.000 5.886", "Pd 1.376 1.376 7.840", "Pd 0.000 0.000 9.794", "Pd 1.376 1.376 11.742", "Pd 0.000 0.000 13.683", "Pd 1.376 1.376 15.647", "Pd 0.000 0.000 17.650", "Nb 1.376 1.376 19.631"]}, "with 2 layers": {"neighbours_beneath_from_the_first_layer_up": ["4 Pd at 2.80 Å, and straight above Pd at a depth of 4.03 Å", "4 Nb at 2.99 Å, and straight above Pd at a depth of 4.28 Å"], "bader_charges_from_the_first_layer_up_e": [0.6, -0.09], "Hirshfeld_moments_from_the_first_layer_up_muB": [-0.01, 0.0], "top_layer's_d_band_centre_within_-10_to_8_eV_of_the_Fermi_level_eV": 0.89, "work_function_eV": 4.79, "atoms_ang": ["Pd 0.000 0.000 2.000", "Pd 1.376 1.376 3.945", "Pd 0.000 0.000 5.884", "Pd 1.375 1.375 7.837", "Pd 0.000 0.000 9.790", "Pd 1.375 1.375 11.737", "Pd 0.000 0.000 13.678", "Pd 1.375 1.375 15.639", "Pd 0.000 0.000 17.660", "Nb 1.375 1.375 19.670", "Nb 2.751 2.751 21.935"]}, "with 3 layers": {"neighbours_beneath_from_the_first_layer_up": ["4 Pd at 2.80 Å, and straight above Pd at a depth of 4.03 Å", "4 Nb at 3.08 Å, and straight above Pd at a depth of 4.40 Å", "4 Nb at 3.05 Å, and straight above Nb at a depth of 4.74 Å"], "bader_charges_from_the_first_layer_up_e": [0.47, 0.14, -0.12], "Hirshfeld_moments_from_the_first_layer_up_muB": [-0.01, 0.0, 0.01], "top_layer's_d_band_centre_within_-10_to_8_eV_of_the_Fermi_level_eV": 0.87, "work_function_eV": 4.72, "atoms_ang": ["Pd 0.000 0.000 2.000", "Pd 1.376 1.376 3.945", "Pd 0.000 0.000 5.885", "Pd 1.375 1.375 7.839", "Pd -0.001 -0.001 9.793", "Pd 1.374 1.374 11.741", "Pd -0.001 -0.001 13.683", "Pd 1.374 1.374 15.643", "Pd -0.002 -0.002 17.653", "Nb 1.373 1.373 19.673", "Nb 2.748 2.748 22.057", "Nb 4.123 4.123 24.410"]}, "with the buried layer": {"top_atoms_ang": ["Pd 0.000 0.000 13.700", "Pd 1.376 1.376 15.721", "Nb 0.000 0.000 17.702", "Pd 1.376 1.376 19.658"]}}, "notes_on_the_results": {"doubts": ["The program questioned the state or energy of the stack of 1 in RPBE (unconfirmed_state), the stack of 2 in RPBE (unconfirmed_state), the stack of 3 in r²SCAN+rVV10 (unconfirmed_state), the stack of 3 in RPBE (unconfirmed_state), the buried layer in RPBE (unconfirmed_state), the free atom in PBEsol (fractionally_occupied_shell), the free atom in rev-vdW-DF2 (fractionally_occupied_shell) and the clean slab in RPBE (unconfirmed_state).", "The clean slab is magnetic in r²SCAN+rVV10 and RPBE, which may be an artefact, and the energies there include whatever of that magnetism the metal quenches."]}, "run_times": ["r²SCAN+rVV10 relaxation of a bulk metal in the DFT code, 2 runs (1 atoms): 9 to 10 s each on 8 vCPUs (AMD EPYC).", "r²SCAN+rVV10 relaxation of a clean slab (9 atoms): 262 s on 16 vCPUs (AMD EPYC).", "r²SCAN+rVV10 relaxation of whole layers, with the search for lower states, in the DFT code, 16 runs (10 to 12 atoms): 308 to 2,552 s each on 8 vCPUs (AMD EPYC, AMD EPYC 9755, Intel Xeon).", "r²SCAN+rVV10 relaxation of whole layers from a shifted start, with no symmetry, in the DFT code, 8 runs (10 to 12 atoms): 159 to 379 s each on 8 vCPUs (AMD EPYC).", "PBEsol relaxation of a bulk metal in the DFT code, 2 runs (1 atoms): 7 to 8 s each on 8 vCPUs (AMD EPYC).", "PBEsol relaxation of a clean slab (9 atoms): 21 s on 16 vCPUs (AMD EPYC).", "PBEsol relaxation of whole layers, with the search for lower states, in the DFT code, 4 runs (10 to 12 atoms): 157 to 203 s each on 8 vCPUs (AMD EPYC).", "PBEsol relaxation of whole layers from a shifted start, with no symmetry, in the DFT code, 4 runs (10 to 12 atoms): 58 to 86 s each on 8 vCPUs (AMD EPYC).", "rev-vdW-DF2 relaxation of a bulk metal in the DFT code, 2 runs (1 atoms): 9 s each on 8 vCPUs (AMD EPYC).", "rev-vdW-DF2 relaxation of a clean slab (9 atoms): 27 s on 16 vCPUs (AMD EPYC).", "rev-vdW-DF2 relaxation of whole layers, with the search for lower states, in the DFT code, 4 runs (10 to 12 atoms): 142 to 279 s each on 8 vCPUs (AMD EPYC).", "rev-vdW-DF2 relaxation of whole layers from a shifted start, with no symmetry, in the DFT code, 4 runs (10 to 12 atoms): 61 to 107 s each on 8 vCPUs (AMD EPYC).", "RPBE relaxation of a bulk metal in the DFT code, 2 runs (1 atoms): 8 to 12 s each on 8 vCPUs (AMD EPYC).", "RPBE relaxation of a clean slab (9 atoms): 18 s on 16 vCPUs (AMD EPYC).", "RPBE relaxation of whole layers, with the search for lower states, in the DFT code, 4 runs (10 to 12 atoms): 166 to 345 s each on 8 vCPUs (AMD EPYC).", "RPBE relaxation of whole layers from a shifted start, with no symmetry, in the DFT code, 4 runs (10 to 12 atoms): 142 to 234 s each on 8 vCPUs (AMD EPYC).", "r²SCAN+rVV10 single point of a clean slab, with the search for lower states, in the DFT code (9 atoms): 216 s on 16 vCPUs (AMD EPYC).", "r²SCAN+rVV10 states of a free atom in the DFT code (1 atoms): 89 s on 8 vCPUs (AMD EPYC).", "PBEsol single point of a clean slab, with the search for lower states, in the DFT code (9 atoms): 96 s on 16 vCPUs (AMD EPYC).", "PBEsol states of a free atom in the DFT code (1 atoms): 28 s on 8 vCPUs (AMD EPYC).", "rev-vdW-DF2 single point of a clean slab, with the search for lower states, in the DFT code (9 atoms): 69 s on 16 vCPUs (AMD EPYC).", "rev-vdW-DF2 states of a free atom in the DFT code (1 atoms): 267 s on 8 vCPUs (AMD EPYC).", "RPBE single point of a clean slab, with the search for lower states, in the DFT code (9 atoms): 121 s on 16 vCPUs (AMD EPYC).", "RPBE states of a free atom in the DFT code (1 atoms): 17 s on 8 vCPUs (AMD EPYC)."]}